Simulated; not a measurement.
{"reaction": "Hf(N(CH3)2)3Cp + C6H5OH → Hf(OC6H5)(N(CH3)2)2Cp + HN(CH3)2", "site": "C6H5OH stands for a phenolic hydroxyl. The surface is an oxidised carbon mask, or a resist.", "what": "Exchange. It breaks Hf–N and H–O, and makes Hf–O and H–N.", "abbreviations": {"Cp": "cyclopentadienyl, C5H5"}, "about": "In area-selective deposition, unwanted growth often starts at a few sites or flaws of the surface that should stay bare. This is one first reaction at such a site, of a precursor, a fragment of one, an inhibitor, a co-reactant or a by-product. The second reactant is a small molecule that stands for one site of a surface, and its other groups only cap the bonds that would go on into the solid. It's free in the gas, so it lacks the solid's stiffness, crowding and neighbouring sites, and a cap that bends round and binds can set a value or a trend. Each molecule is taken as a monomer, though some dimerise, as many of Al's do. The entropies and rates are those of two free molecules, so they don't give a chance of sticking to a surface. The reaction was listed by rule, so the same pair may react faster in another way, and its molecules may never have been made. A complex may be held by a cap, and needn't be the lowest. Formulas show which atoms were joined at the start, and no multiple bonds.", "method": {"program": "PySCF 2.15.1, in Gaussian basis sets with density fitting. Elements beyond Kr have scalar-relativistic core potentials, and lighter ones no relativity.", "search": "The learned potential OrbMol-v2 searched each molecule's shapes, conformers and spins. It sought the path from random guesses with the bonds half made, and by drawing the free molecules together, and followed each saddle down on both sides. Isomers of one complex are taken to interconvert freely.", "structures": "The lowest few forms of each molecule and the lowest path's saddles were relaxed in ωB97X-D3(BJ), in def2-TZVP with def2-SVP on C and H. So were that path's intermediates, and the reactants' complex and the deepest one where the potential binds them by over 34 kJ/mol, in one whole spin. That functional also gave the harmonic vibrations (by finite differences), the dipoles, the Mayer bond orders and the Hirshfeld charges, whose free atoms are spherical, spin-restricted Hartree–Fock ones.", "energies": "Single points on those structures in def2-TZVPD, with no counterpoise correction. ωB97M-V is the main method, and each molecule has the spin that is lowest in it. Open shells are unrestricted, and so is a singlet saddle, pair's complex or molecule with a partly filled d shell, where ωB97X-D3(BJ) finds that lower. Those states were tested for stability only in that functional, from which the others start. The d⁰ molecules of Cr, Ru and Os were tested too, unless a doubt says otherwise, but are taken as open shells only where all four functionals prefer that by 8 kJ/mol or more, since exact exchange favours it. Other singlet molecules are restricted and untested. r²SCAN has no exact exchange, and usually puts barriers too low. Spin–orbit coupling is left out, but for the levels of free O, OH and halogen atoms, which are from separate first-order PBE0 runs in our DFT code.", "thermal_terms": "Ideal gases at 1 bar, of rigid rotors with unscaled harmonic vibrations, each in one conformer. The entropy of modes under about 100 cm⁻¹ is damped by Grimme's formula. All the methods share these terms.", "rates": "Transition-state theory from the free reactants over each saddle, with Eckart's tunnelling. That is in series with their meeting, as hard spheres 5 Å across, and with the products' parting, by detailed balance with such a meeting (or for a single product, with its falling apart at kT/h). They're forward rates, in the limit of high pressure, with any complex in a steady state. An error of 10 kJ/mol changes one eightfold at 300 °C. The shared entropies' error can be tenfold too, and isn't in the spread."}, "known_errors": ["Against measurements on small molecules, ωB97M-V missed three of our five marks. Its reaction enthalpies are off by 7 kJ/mol on average (8%) in 27 cases with no transition metal, which passed, and by 20 (24%) in 14 with one, which missed. Its 16 rates of abstraction are off threefold on average, which passed. Its 12 other rates are off twentyfold, and their changes between like cases by 106%, which missed. The worst are its only two of transition metals: Ti(NMe2)4 with NH3 is ten million times too slow, for no known reason, and Fe(CO)4 with H2, which changes spin, 20,000 times too fast. Its 20 activation energies are off by 7 kJ/mol (42%), which missed. In that order CCSD(T), which lacks that Ti case, is off by 6%, 16%, elevenfold, eightfold and 21%. Four more cases have no calculated rate. Nearly all the rates are of silanes and germanes, and none is of Mo, W, Ru, Rh or Ir, nor of an exchange between centres, a silylation, an addition to an oxo or a transfer of O.", "In 47 random cases with a rate, most of them small, a separate search from other random starts gave one over ten times higher in 1 (2%), by 300,000 times, and over ten times lower in 2.", "DFT refines only the potential's lowest saddle for a stage, unless that fails. ", "No site's model was checked against a measurement on a surface. So a small difference between two sites may be chance."], "molecules": {"Hf(N(CH3)2)3Cp": {"spin": "singlet", "reacting_bonds": ["Hf–N 2.05 Å, order 1.04"], "charges_e": ["Hf +0.63"], "dipole_D": 0.23, "symmetry_number": 1}, "C6H5OH": {"spin": "singlet", "reacting_bonds": ["H–O 0.96 Å, order 0.96"], "dipole_D": 1.35, "symmetry_number": 1}, "Hf(OC6H5)(N(CH3)2)2Cp": {"spin": "singlet", "reacting_bonds": ["Hf–O 1.99 Å, order 0.92"], "charges_e": ["Hf +0.65"], "dipole_D": 1.77, "symmetry_number": 1}, "HN(CH3)2": {"spin": "singlet", "reacting_bonds": ["H–N 1.01 Å, order 0.98"], "dipole_D": 1.07, "symmetry_number": 1}}, "reaction_enthalpy_at_298_K_kJ_mol": {"ωB97M-V": -84.1, "PW6B95-D3(BJ)": -83.5, "PBE0-D3(BJ)": -82.2, "r²SCAN-D4": -84.4, "range": "2.2 kJ/mol, 3% of their mean size", "signs": "agree"}, "of_which_zero_point_kJ_mol": 2.2, "reaction_entropy_at_298_K_J_mol_K": -7.4, "ωB97M-V_reaction_free_energy_at_1_bar_kJ_mol": {"100 °C": -80.7, "200 °C": -79.0, "300 °C": -77.0, "400 °C": -74.9}, "paths": [{"whole_spin": "singlet", "tries": 88, "path": "The lowest found. A lower one may exist.", "stages": [{"no_barrier": "On the potential the free reactants can fall together into the products' complex with no barrier. ωB97X-D3(BJ) single points at 19 places on that approach, from +9 to -139 kJ/mol over those molecules in their lowest spins, show none over 4 kJ/mol, though one between two of them wouldn't show, and that functional and basis tend to bind more than ωB97M-V does."}], "lowest_complexes_found": [{"what": "the products' complex", "enthalpy_over_the_free_reactants_at_298_K_kJ_mol": {"ωB97M-V": -135.1, "PW6B95-D3(BJ)": -130.8, "PBE0-D3(BJ)": -123.2, "r²SCAN-D4": -127.7, "range": "11.9 kJ/mol, 9% of their mean size", "signs": "agree"}, "entropy_at_298_K_J_mol_K": -212.4, "parting": ["Hf–N 2.51 Å, order 0.29", "H–O 2.56 Å, order 0.00"], "forming": ["Hf–O 2.04 Å, order 0.78", "H–N 1.02 Å, order 0.93"], "charge_on_the_first_reactants_atoms_e": 0.18}, {"what": "the reactants' complex", "enthalpy_over_the_free_reactants_at_298_K_kJ_mol": {"ωB97M-V": -44.6, "PW6B95-D3(BJ)": -41.6, "PBE0-D3(BJ)": -41.6, "r²SCAN-D4": -40.6, "range": "4.0 kJ/mol, 10% of their mean size", "signs": "agree"}, "entropy_at_298_K_J_mol_K": -197.2, "parting": ["Hf–N 2.11 Å, order 0.82", "H–O 0.99 Å, order 0.88"], "forming": ["Hf–O 3.46 Å, order 0.09", "H–N 1.86 Å, order 0.07"], "charge_on_the_first_reactants_atoms_e": 0.06}]}], "rates": {"no_saddle": "The methods enter only by the reaction's free energy, so their agreement says nothing of the rate's error.", "°C": [100, 200, 300, 400], "log10_rate_constant_cm3_per_molecule_and_s": {"hard spheres": [-9.6, -9.5, -9.5, -9.5]}, "ωB97M-V_log10_chance_per_collision": [0.0, 0.0, 0.0, 0.0], "ωB97M-V_limited_at_300_°C_by": "the reactants' meeting, so this is only a ceiling, and the need to line up can make the real rate far lower"}, "run_times": ["search over shapes, conformers and spins, with the learned potential OrbMol-v2, 2 runs (38 to 41 atoms): 230 to 342 s each on 16 vCPUs (AMD EPYC).", "ωB97X-D3(BJ) relaxations and vibrations, and single points in four functionals, in PySCF (38 atoms): 7,710 s on 16 vCPUs (AMD EPYC).", "search over shapes, conformers and spins, with the learned potential OrbMol-v2, 2 runs (10 to 13 atoms): 25 to 37 s each on 4 vCPUs (AMD EPYC).", "ωB97X-D3(BJ) relaxations and vibrations, and single points in four functionals, in PySCF, 2 runs (10 to 13 atoms): 95 to 454 s each on 4 vCPUs (AMD EPYC, Intel Xeon).", "ωB97X-D3(BJ) relaxations and vibrations, and single points in four functionals, in PySCF (41 atoms): 8,723 s on 32 vCPUs (Intel Xeon).", "search for a reaction's path, with the learned potential OrbMol-v2 (51 atoms): 4,489 s on 16 vCPUs (AMD EPYC).", "ωB97X-D3(BJ) single points along a path, in PySCF (51 atoms): 2,131 s on 32 vCPUs (AMD EPYC).", "ωB97X-D3(BJ) relaxation of a complex, its vibrations, and single points in four functionals, in PySCF, 2 runs (51 atoms): 15,143 to 18,041 s each on 32 vCPUs (AMD EPYC)."]}